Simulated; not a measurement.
{"series": "Crystals of B and O", "what_changes": "the composition, and with it the structure", "about": "These values are gathered from the members' own records, and the series may have further members that aren't given here. A pair of members is compared in the methods that have both. The methods disagree on it if two put it in opposite orders, each by more than any stated margin, and it's otherwise too close to tell if one is within that margin. Signs are counted likewise. A percentage is null where the mean size is within the margin. Agreement between methods doesn't show that they're right.", "quantities": [{"quantity": "the static energy of formation from the elements, in eV an atom", "methods_and_checks": ["Plane-wave PAW DFT, with no Hubbard U or spin–orbit coupling. rev-vdW-DF2 made the structures, and the other functionals are single points on those. Each energy had a search for lower electronic states, and is extrapolated to no smearing. optB88-vdW is close kin to rev-vdW-DF2, so their agreement shows little, and RPBE has no dispersion, which leaves layered and molecular crystals strained or unbound. O is counted from the free molecule. B is counted from α-boron. This sort of solid hasn't been checked against measurements here."], "members": [{"member": "B6O in R-3m (166)", "rev-vdW-DF2": -0.735, "r²SCAN+rVV10": -0.763, "optB88-vdW": -0.761, "RPBE": -0.655}, {"member": "B2O3 in P3_121 (152)", "rev-vdW-DF2": -2.481, "r²SCAN+rVV10": -2.573, "optB88-vdW": -2.562, "RPBE": -2.218}], "agreement": {"margin": 0.01, "all methods": {"on_each_member's_sign": {"agree": 2, "disagree": 0}, "on_each_pair's_order": {"agree": 1, "disagree": 0}}, "r²SCAN+rVV10 against rev-vdW-DF2": {"on_each_member's_sign": {"agree": 2, "disagree": 0}, "on_each_pair's_order": {"agree": 1, "disagree": 0}, "mean_difference": -0.06, "mean_absolute_difference_as_percent_of_the_mean_size": 3.7, "mean_absolute_difference_in_changes_between_members_as_percent_of_their_mean_size": 3.7}, "optB88-vdW against rev-vdW-DF2": {"on_each_member's_sign": {"agree": 2, "disagree": 0}, "on_each_pair's_order": {"agree": 1, "disagree": 0}, "mean_difference": -0.0535, "mean_absolute_difference_as_percent_of_the_mean_size": 3.3, "mean_absolute_difference_in_changes_between_members_as_percent_of_their_mean_size": 3.2}, "RPBE against rev-vdW-DF2": {"on_each_member's_sign": {"agree": 2, "disagree": 0}, "on_each_pair's_order": {"agree": 1, "disagree": 0}, "mean_difference": 0.171, "mean_absolute_difference_as_percent_of_the_mean_size": 10.7, "mean_absolute_difference_in_changes_between_members_as_percent_of_their_mean_size": 10.5}}}]}